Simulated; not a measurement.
{"formula": "La21Cr8Sn7C12", "space_group": "R3m", "property": "Bader charges", "method": {"name": "r²SCAN, with Bader's analysis of the density", "program": "our DFT code", "known_error": "In our tests on over 100 crystals, our DFT code's and VASP's mean charges of an element differed by 0.01 e in the median, and by about 0.3 e at most, in perchlorates, where our DFT code's match a calculation with all the electrons."}, "notes": ["Sites are numbered by element in the order of the structure's list, and are given only where an element's atoms differ by 0.05 e or more.", "A Bader charge is not an oxidation state: in a salt it's usually smaller, and in an alloy it also counts how the atoms share the space.", "Our own script averages the atoms' charges, and gives any maximum of the density on a bond between two like atoms of a non-metal or metalloid to those atoms.", "Electrons between the atoms, as in an electride, count as an atom's unless the density has a maximum there.", "The values leave out spin–orbit coupling.", "The remaining notes are on the crystal's structure and ground state.", "r²SCAN can give a metal moments that are too large, or that the real one lacks, and can choose the wrong order."], "values": {"mean_charges_e": {"La": 1.43, "Cr": 0.65, "Sn": -2.01, "C": -1.77}, "charges_of_unlike_sites_e": {"La1": 1.5, "La2": 1.34, "La3": 1.51, "La4": 1.4, "La5": 1.51, "La6": 1.49, "La7": 1.39, "La8": 1.4, "Sn1": -1.92, "Sn2": -2.02, "Sn3": -2.02}, "mean_basin_volumes_Å3": {"La": 25.0, "Cr": 13.6, "Sn": 47.1, "C": 16.2}}, "structure": {"cell": {"a": 11.781, "c": 28.923}, "sites": [["La", "3a", 0, 0, 0], ["La", "3a", 0, 0, 0.1331], ["La", "3a", 0, 0, 0.2669], ["La", "9b", 0.1115, 0.8885, 0.5206], ["La", "9b", 0.1553, 0.8447, 0.845], ["La", "9b", 0.1795, 0.8205, 0.0887], ["La", "9b", 0.2199, 0.7801, 0.4134], ["La", "18c", 0.0039, 0.3334, 0.9669], ["Cr", "3a", 0, 0, 0.4352], ["Cr", "3a", 0, 0, 0.8271], ["Cr", "9b", 0.0753, 0.9247, 0.3649], ["Cr", "9b", 0.2581, 0.7419, 0.5693], ["Sn", "3a", 0, 0, 0.6346], ["Sn", "9b", 0.1394, 0.8606, 0.2033], ["Sn", "9b", 0.194, 0.806, 0.7309], ["C", "9b", 0.0943, 0.9057, 0.4329], ["C", "9b", 0.0947, 0.9053, 0.9311], ["C", "9b", 0.2383, 0.7617, 0.5035], ["C", "9b", 0.2401, 0.7599, 0.001]], "relaxed_in": "r²SCAN", "starting_structure": "a guess, made by putting other elements into another crystal's structure, and relaxing or resizing it with learned potentials"}, "ground_state": {"method": "r²SCAN", "program": "our DFT code", "energy_above_hull_meV_per_atom": 0, "magnetic_order": "ferrimagnetic"}, "notes_on_the_results": {"notes": ["The remaining notes are on the crystal's structure and ground state.", "The crystal's relaxation began in space group Fm-3m with 48 atoms in the primitive cell, and didn't keep that symmetry."]}, "run_times": {"this_property": ["Our DFT code, r²SCAN single point with Bader charges (48 atoms, 108 k-points, spin-polarised): 15 min on 16 vCPUs (Intel Xeon)."]}}